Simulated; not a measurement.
{"title": "Electromigration barriers: the Al interstitial in Ru2Al3", "crystal": {"formula": "Ru2Al3", "structure": "Os2Al3 type", "space group": "I4/mmm (139)", "r²SCAN conventional cell's edges in Å, and its angles": [3.077, 3.077, 14.286, 90.0, 90.0, 90.0]}, "method": "Plane-wave PAW DFT in our DFT code, in a periodic cell of 125 sites, at the perfect crystal's lattice at 0 K, with no spin–orbit coupling or zero-point energy. The learned potential PET-MAD proposed the starting structures, and gives none of the values. Structures and vibrations are r²SCAN's, without spin, with 0.25 eV of Gaussian smearing and k-points about 0.24 Å⁻¹ apart. Energies are single points on an interpolated mesh that is three times as fine, extrapolated from 0.15 eV of smearing to none, each with a search for lower electronic and magnetic states at 0.41 Å⁻¹. PBEsol and RPBE take those structures, scaled to their own volumes of the crystal. The smooth cutoff's middle is 450 eV in r²SCAN and 360 eV in the others. Each energy is corrected to zero pressure, by r²SCAN's stress and bulk modulus. The vibrations of the saddle of hop 3 were run separately, in 3 minutes on an H100, and aren't among its listed runs.", "lab_check": "This method missed its lab check. The main method differed from the measured values of 12 energies of vacancies' formation and migration by 12% on average; 5 elements' activation energies of self-diffusion by 3% on average; 5 elements' diffusion coefficients at high temperatures by a factor of 6.9 on average (all too low); 7 tracers' activation energies in compounds by 27% on average (5 too high); and 4 tracers' diffusion coefficients in compounds by a factor of 110 on average (all too low). Those are in Al, Co, Cu, Mo, MoSi2, Ni2Si, Ni3Al, NiAl, TiAl and W, and we found no firm value for Ru, Rh or Ir. Only the compounds' tracers were outside our limits. Compounds were taken as exactly stoichiometric, though a slight excess of one element can move their energies by more than these misses.", "our_tests": "In r²SCAN, in five or six crystals of high symmetry, cells of over twice the size moved 24 single defects' formation energies by 2% on average (0.13 eV at most), and 10 vacancies' barriers by 2% (0.08 eV). One of those cells' 9 searches for an interstitial missed its lowest form, by 0.2 eV. Denser k-points moved such energies by under 1% on average, and prefactors by up to threefold. A second search, on another potential, repeated 20 of 20 defects' barriers, and VASP's single points differed on 13 by under 1% on average (0.04 eV at most). A search can still miss a lower form or route. ", "about": "As this defect travels it carries 1 Al atom with it. A migration barrier is the highest saddle of the lowest route found on which the defect advances without end, over the lowest form that has the same atoms, which needn't lie on that route. How much it carries depends on its number too, so the activation energy adds its formation energy, with atoms taken from or given to the bulk. That is an effective energy at 300 °C, with the chemical potentials that the bulk's single defects set at the exact composition. Rates are from classical harmonic transition-state theory, with the forms in equilibrium with each other, and are poor for barriers under about 0.15 eV. All methods use r²SCAN's vibrations of all the free atoms, in which any mode under 1.0 THz counts as that, but for a saddle's unstable one. Diffusion is that of a walk on the listed hops. A hop with no prefactor of its own takes that of r²SCAN's limiting one, and a form with no vibrations of its own takes the entropy of r²SCAN's lowest. The walk's count of parallel paths can be threefold off. The temperatures stand for a working chip, an accelerated test and the hottest step in making its wiring, at zero pressure. The current's force isn't calculated here. Lengths are in Å, volumes in Å³, charges in e and moments in μB. Bader charges are rough, and are left out where the program found their basins unstable.", "search": {"about": "The potential tried the extra atom's hops, alone and in exchange with a neighbour. The defect could have at most two further misplaced atoms or empty sites, within about 5 Å. It sought no saddle over 7 eV. r²SCAN screened the likely hops by single points, and refined the lowest routes by climbing-image elastic bands.", "on the potential": {"forms": 5, "elastic bands": 270}, "in r²SCAN": {"single points": 16, "relaxations": 3, "elastic bands": 6}}, "effective formation energy of its lowest form, eV": {"r²SCAN": 5.3, "PBEsol": 5.14, "RPBE": 4.83, "spread": "0.47 eV, or 9% of their mean size"}, "supercell": [[-7.6927, -7.6927, -7.143], [-7.6927, 7.6927, -7.143], [7.6927, -7.6927, -7.143]], "perfect crystal, in r²SCAN": {"Al": {"mean Bader charge": 1.98, "mean Bader volume": 5.53}, "Ru": {"mean Bader charge": -2.96, "mean Bader volume": 25.5}}, "forms, with energies over each method's lowest": [{"form": 1, "energy, eV": {"r²SCAN": 0.0, "PBEsol": 0.0, "RPBE": 0.0}, "in r²SCAN": {"parts": [{"part": "Al interstitial", "neighbours": {"Al": "1 at 2.25, 1 at 2.38", "Ru": "4 at 2.31"}}], "dumbbell": "Al and Al share Al's site, 2.25 Å apart along about ⟨010⟩.", "other atoms far off any site, with that distance": [["Al", 1.12]], "structure": {"elements, in order": "Al76Ru50", "positions": [[-3.0628, -9.2315, -14.286], [-3.0763, -9.2393, -17.0584], [-3.0762, -9.2392, -11.5137], [-6.1474, -6.1695, -14.286], [-6.1353, -6.1721, -17.0622], [-6.1353, -6.1722, -11.5097], [-4.5951, -7.6929, -7.143], [-4.6348, -7.6932, -9.9361], [-12.3274, -0.0002, -11.4928], [-3.0627, -6.1541, -14.286], [-3.0763, -6.1463, -17.0583], [-3.0764, -6.1463, -11.5136], [-1.5398, -6.5636, -7.144], [-1.5385, -7.693, -9.8989], [-9.2313, -0.0004, -11.53], [1.518, -7.6931, -7.143], [1.5577, -7.6929, -9.936], [-6.135, 0.0, -11.4929], [4.6114, -7.6927, -7.1429], [4.6041, -7.6926, -9.8939], [-3.0886, 0.0001, -11.535], [-9.2314, -3.4989, -14.286], [-9.2313, -3.1301, -17.0835], [-9.2313, -3.1305, -11.4882], [-7.6941, -4.6169, -7.1429], [-7.6824, -4.6349, -9.8985], [0.0103, -12.3275, -11.5303], [-6.1517, -3.1153, -14.2859], [-6.127, -3.1139, -17.0782], [-6.1268, -3.1143, -11.4935], [-4.618, -4.5775, -7.143], [-4.6431, -4.5787, -9.9354], [-4.6429, -4.5788, -4.3506], [-3.0754, -3.0758, -14.286], [-3.0872, -3.058, -17.0417], [-3.0872, -3.0579, -11.5304], [-1.5383, -4.1884, -7.143], [-1.5385, -4.5624, -9.9406], [-1.5384, -4.5627, -4.3455], [1.5408, -4.5776, -7.143], [1.5657, -4.5789, -9.9354], [1.5655, -4.5792, -4.3507], [4.6171, -4.6169, -7.1429], [4.6053, -4.6349, -9.8985], [4.6053, -4.6347, -4.3873], [-7.7069, -1.5387, -7.143], [-7.6934, -1.5466, -9.9154], [-0.0008, -9.2391, -11.5136], [-4.6224, -1.523, -7.143], [-4.6345, -1.5203, -9.9195], [-4.6345, -1.5202, -4.3665], [-1.5386, -1.4752, -7.143], [-1.5385, -1.5165, -9.9351], [-1.5385, -1.5166, -4.3508], [1.5454, -1.523, -7.143], [1.5575, -1.5203, -9.9194], [1.5575, -1.5204, -4.3665], [-7.7069, 1.5387, -7.143], [-7.6936, 1.5462, -9.9153], [-0.0008, -6.1463, -11.5136], [-4.6224, 1.5232, -7.143], [-4.6344, 1.5205, -9.9193], [-4.6344, 1.5205, -4.3667], [-1.5385, 1.4769, -7.143], [-1.5385, 1.5169, -9.935], [-1.5385, 1.5168, -4.3509], [0.0043, 0.0, 0.0001], [0.0115, 0.0, -2.7509], [0.0116, 0.0001, -11.535], [-7.6942, 4.6168, -7.143], [-7.6824, 4.6347, -9.8987], [0.0103, -3.0578, -11.5304], [-4.618, 4.5775, -7.143], [-4.6426, 4.5789, -9.9351], [-4.6428, 4.5787, -4.3507], [-9.23, -1.1216, -14.285], [-3.1387, -9.2875, -8.7385], [-6.1388, -6.153, -19.9247], [-6.1388, -6.1531, -8.6472], [-4.6083, -7.6928, -12.7771], [-4.6083, -7.6927, -15.795], [-10.8323, 1.5945, -12.6893], [-3.14, -6.0978, -8.7403], [-1.5386, -7.6927, -12.7627], [-9.2312, -0.0002, -8.6663], [1.5313, -7.6927, -12.777], [-6.1614, -0.0001, -8.652], [-3.0851, 0.0001, -5.62], [-3.085, 0.0002, -8.6659], [-1.5385, -10.7806, -12.7665], [-9.2312, -3.0881, -8.6623], [-7.6682, -4.6594, -12.7425], [-7.6681, -4.6592, -15.8295], [1.5382, -10.7646, -12.7784], [-6.1544, -3.072, -8.6505], [-4.6152, -4.6207, -12.7785], [-4.6153, -4.6207, -15.7935], [-3.102, -3.0331, -5.5991], [-3.102, -3.0329, -8.6869], [-1.5385, -4.6048, -12.7666], [-9.2312, 3.0878, -8.6624], [1.5382, -4.6207, -12.7785], [-6.1545, 3.0719, -8.6506], [-3.1017, 3.0333, -5.5996], [-3.1017, 3.0334, -8.6864], [-7.63, -1.5955, -12.689], [0.0623, -9.2878, -8.7391], [-4.6309, -1.5397, -12.7816], [3.0618, -9.2324, -8.6473], [-1.5384, -1.5322, -12.7791], [-1.5385, -1.5324, -1.5068], [1.554, -1.5397, -12.7817], [1.554, -1.5398, -1.5042], [-7.6308, 1.5941, -12.6902], [0.0624, -6.0981, -8.7396], [-4.631, 1.5396, -12.7817], [3.0617, -6.1531, -8.6472], [-1.5385, 1.5324, -12.779], [-1.5385, 1.5322, -1.5067], [0.008, 0.0001, -5.62], [0.008, 0.0002, -8.6659], [0.025, -3.0331, -5.599], [0.025, -3.0329, -8.687], [3.0773, -3.0721, -5.6354], [3.0773, -3.0721, -8.6505], [-10.8318, -1.5953, -12.6899]]}}}, {"form": 2, "energy, eV": {"r²SCAN": 0.65, "PBEsol": 0.68, "RPBE": 0.67}, "in r²SCAN": {"parts": [{"part": "Al interstitial", "neighbours": {"Al": "4 at 2.22", "Ru": "4 at 2.47"}}]}}], "hops, with energies likewise": [{"hop": 1, "from form": 1, "to form": 1, "moves": ["Al goes 0.83 Å along about ⟨010⟩", "Al goes 0.7 Å along about ⟨010⟩, from Al's site to off the sites", "Al goes 0.7 Å along about ⟨010⟩, from off the sites to Al's site"], "saddle, eV": {"r²SCAN": 0.01, "PBEsol": 0.01, "RPBE": 0.01}, "r²SCAN Vineyard prefactor from form 1, THz": 0.85}, {"hop": 2, "from form": 1, "to form": 1, "moves": ["Al goes 1.59 Å along about ⟨1-10⟩", "Al goes 1.59 Å along about ⟨1-10⟩"], "saddle, eV": {"r²SCAN": 0.18, "PBEsol": 0.2, "RPBE": 0.2}, "note": "To within 0.15 Å, its saddle is also that of hop 3, and they share its rate in the diffusion."}, {"hop": 3, "from form": 1, "to form": 1, "moves": ["Al goes 2.25 Å along about ⟨2-10⟩", "Al goes 1.2 Å along about ⟨1-20⟩, from off the sites to Al's site", "Al goes 1.14 Å along about ⟨100⟩, from Al's site to off the sites"], "saddle, eV": {"r²SCAN": 0.18, "PBEsol": 0.2, "RPBE": 0.2}, "r²SCAN Vineyard prefactor from form 1, THz": 1.1, "note": "To within 0.15 Å, its saddle is also that of hop 2, and they share its rate in the diffusion."}, {"hop": 4, "from form": 2, "to form": 2, "moves": ["Al goes 2.18 Å along about ⟨110⟩"], "saddle, eV": {"r²SCAN": 1.41, "PBEsol": 1.39, "RPBE": 1.33}}, {"hop": 5, "from form": 2, "to form": 1, "moves": ["Al goes 2.71 Å along about ⟨10-1⟩, from Al's site to off the sites", "Al goes 1.74 Å, from off the sites to Al's site", "Al goes 1.12 Å along about ⟨100⟩, from Al's site to off the sites"], "saddle, eV": {"r²SCAN": 1.93, "PBEsol": 1.84, "RPBE": 1.74}, "r²SCAN Vineyard prefactor from form 1, THz": 2.4}], "directions": {"in the basal plane": {"the hops in one period of r²SCAN's route, each in some orientation and sense": [1], "limiting hop": {"r²SCAN": 1, "PBEsol": 1, "RPBE": 1}, "migration barrier, eV": {"r²SCAN": 0.01, "PBEsol": 0.01, "RPBE": 0.01, "spread": "0.00 eV"}, "activation energy, with its formation, eV": {"r²SCAN": 5.31, "PBEsol": 5.15, "RPBE": 4.84, "spread": "0.48 eV, or 9% of their mean size"}, "r²SCAN migration volume": 0.0, "rates": {"r²SCAN unstable mode, i THz": 0.9, "r²SCAN Vineyard prefactor from form 1, in the fixed cell, THz": 0.85, "modes too soft to be harmonic, which count as 1.0 THz, with a slightly unstable one negative": [1.0], "prefactor with thermal expansion, as used, THz": 0.87, "log10 of the passages over one such saddle each way, per second, over the number of defects in the lowest form": {"100 °C": {"r²SCAN": 11.8, "PBEsol": 11.8, "RPBE": 11.8, "spread": 0.0}, "300 °C": {"r²SCAN": 11.8, "PBEsol": 11.8, "RPBE": 11.9, "spread": 0.1}, "400 °C": {"r²SCAN": 11.9, "PBEsol": 11.9, "RPBE": 11.9, "spread": 0.0}}}, "log10 of the defect's own diffusion coefficient at 300 °C, in cm²/s": {"r²SCAN": -3.5, "PBEsol": -3.5, "RPBE": -3.5}, "limiting saddle, in r²SCAN": {"moving atoms": [{"element": "Al", "off the straight line": 0.0, "neighbours": {"Ru": "4 at 2.28", "Al": "2 at 2.28"}, "Bader charge": 1.13, "Bader volume": 8.2}, {"element": "Al", "off the straight line": 0.0, "neighbours": {"Al": "1 at 2.28, 1 at 2.53, 2 at 2.87", "Ru": "4 at 2.39"}, "Bader charge": 1.85, "Bader volume": 5.6}, {"element": "Al", "off the straight line": 0.0, "neighbours": {"Al": "1 at 2.28, 1 at 2.53, 2 at 2.87", "Ru": "4 at 2.38"}, "Bader charge": 1.85, "Bader volume": 5.6}], "structure": {"elements, in order": "Al76Ru50", "positions": [[-3.0683, -9.2316, -14.286], [-3.0812, -9.2473, -17.0499], [-3.0811, -9.2475, -11.5221], [-6.1487, -6.1541, -14.286], [-6.1375, -6.1541, -17.0594], [-6.1375, -6.1541, -11.5125], [-4.6035, -7.7186, -7.143], [-4.6405, -7.7212, -9.9382], [-12.3333, -0.0284, -11.4908], [-3.0614, -6.1541, -14.286], [-3.0766, -6.154, -17.0607], [-3.0766, -6.1541, -11.5113], [-1.5415, -6.1543, -7.1429], [-1.5385, -7.7267, -9.9183], [-9.2313, -0.0338, -11.5107], [1.5267, -7.7186, -7.143], [1.5631, -7.7202, -9.9379], [-6.1296, -0.0277, -11.491], [4.6129, -7.6913, -7.143], [4.604, -7.6811, -9.895], [-3.0887, 0.0114, -11.5339], [-9.2313, -3.272, -14.286], [-9.2312, -3.1199, -17.085], [-9.2313, -3.1198, -11.487], [-7.69, -4.617, -7.143], [-7.6812, -4.627, -9.895], [0.0116, -12.3197, -11.534], [-6.1466, -3.1069, -14.286], [-6.1311, -3.107, -17.0696], [-6.1312, -3.1071, -11.5023], [-4.6036, -4.5895, -7.143], [-4.6406, -4.5871, -9.9382], [-4.6405, -4.5869, -4.3478], [-3.0683, -3.0765, -14.286], [-3.0812, -3.0606, -17.0498], [-3.0812, -3.0607, -11.5221], [-1.5367, -3.8696, -7.1429], [-1.5385, -4.5815, -9.9183], [-1.5385, -4.5814, -4.3676], [1.5267, -4.5895, -7.143], [1.5631, -4.5878, -9.9379], [1.5631, -4.5879, -4.348], [4.6129, -4.6168, -7.143], [4.604, -4.6269, -9.895], [4.6041, -4.6271, -4.3909], [-7.7014, -1.5388, -7.143], [-7.6884, -1.5547, -9.907], [0.0044, -9.2474, -11.522], [-4.6229, -1.5087, -7.143], [-4.6383, -1.5086, -9.9265], [-4.6383, -1.5085, -4.3594], [-1.5386, -1.3436, -7.1429], [-1.5385, -1.4957, -9.9419], [-1.5385, -1.4956, -4.344], [1.5461, -1.5086, -7.1429], [1.5615, -1.5083, -9.9266], [1.5616, -1.5084, -4.3593], [-7.7082, 1.5387, -7.143], [-7.6934, 1.5386, -9.9175], [-0.0007, -6.1541, -11.5114], [-4.6211, 1.5386, -7.143], [-4.6322, 1.5385, -9.9164], [-4.6322, 1.5387, -4.3696], [-1.5384, 1.5386, -7.1429], [-1.5385, 1.5385, -9.9315], [-1.5385, 1.5387, -4.3544], [0.0027, 0.0015, 0.0], [0.0116, 0.0116, -2.752], [0.0116, 0.0115, -11.534], [-7.7014, 4.6161, -7.143], [-7.6884, 4.632, -9.9069], [0.0043, -3.0607, -11.522], [-4.6229, 4.5859, -7.143], [-4.6383, 4.5857, -9.9266], [-4.6384, 4.5859, -4.3594], [-9.2295, -0.7462, -14.2861], [-3.1191, -9.2936, -8.7105], [-6.1365, -6.154, -19.9243], [-6.1365, -6.1541, -8.6477], [-4.6108, -7.6901, -12.7774], [-4.6108, -7.6899, -15.7946], [-10.844, 1.5388, -12.6722], [-3.1512, -6.1541, -8.7568], [-1.5385, -7.699, -12.7629], [-9.2312, -0.0062, -8.666], [1.5338, -7.6899, -12.7773], [-6.1589, 0.0027, -8.6516], [-3.0894, 0.0207, -5.6147], [-3.0894, 0.0205, -8.6712], [-1.5384, -10.7799, -12.7736], [-9.2312, -3.087, -8.6553], [-7.6803, -4.636, -12.7576], [-7.6802, -4.636, -15.8143], [1.546, -10.7655, -12.7809], [-6.1468, -3.0729, -8.648], [-4.6108, -4.6182, -12.7773], [-4.6108, -4.618, -15.7946], [-3.1191, -3.0146, -5.5755], [-3.1191, -3.0148, -8.7104], [-1.5385, -4.6092, -12.7629], [-9.2312, 3.0836, -8.666], [1.5338, -4.6181, -12.7773], [-6.1589, 3.0745, -8.6517], [-3.0895, 3.0568, -5.6147], [-3.0894, 3.0566, -8.6713], [-7.65, -1.6011, -12.7179], [0.0428, -9.2938, -8.7111], [-4.623, -1.5426, -12.7808], [3.0698, -9.2351, -8.6482], [-1.5385, -1.5284, -12.7737], [-1.5384, -1.5282, -1.5123], [1.5459, -1.5425, -12.781], [1.546, -1.5426, -1.5051], [-7.6204, 1.5387, -12.6744], [0.0723, -6.154, -8.7545], [-4.6335, 1.5386, -12.7813], [3.0592, -6.154, -8.6476], [-1.5386, 1.5386, -12.7805], [-1.5387, 1.5387, -1.5054], [0.0124, 0.0206, -5.6146], [0.0124, 0.0206, -8.6712], [0.0428, -3.0143, -5.5749], [0.0427, -3.0143, -8.711], [3.0698, -3.073, -5.6377], [3.0697, -3.0728, -8.6481], [-10.8118, -1.6007, -12.7185]]}}}, "along c": {"the hops in one period of r²SCAN's route, each in some orientation and sense": [5, 2, 5], "limiting hop": {"r²SCAN": 5, "PBEsol": 5, "RPBE": 5}, "migration barrier, eV": {"r²SCAN": 1.93, "PBEsol": 1.84, "RPBE": 1.74, "spread": "0.19 eV, or 10% of their mean size"}, "activation energy, with its formation, eV": {"r²SCAN": 7.23, "PBEsol": 6.98, "RPBE": 6.57, "spread": "0.66 eV, or 10% of their mean size"}, "r²SCAN migration volume": 2.0, "rates": {"r²SCAN unstable mode, i THz": 3.5, "r²SCAN Vineyard prefactor from form 1, in the fixed cell, THz": 2.4, "modes too soft to be harmonic, which count as 1.0 THz, with a slightly unstable one negative": [1.0], "prefactor with thermal expansion, as used, THz": 5.0, "log10 of the passages over one such saddle each way, per second, over the number of defects in the lowest form": {"100 °C": {"r²SCAN": -13.4, "PBEsol": -12.2, "RPBE": -10.9, "spread": 2.5}, "300 °C": {"r²SCAN": -4.3, "PBEsol": -3.5, "RPBE": -2.6, "spread": 1.7}, "400 °C": {"r²SCAN": -1.7, "PBEsol": -1.1, "RPBE": -0.4, "spread": 1.3}}}, "log10 of the defect's own diffusion coefficient at 300 °C, in cm²/s": {"r²SCAN": -18.6, "PBEsol": -17.8, "RPBE": -16.9}, "limiting saddle, in r²SCAN": {"moving atoms": [{"element": "Al", "off the straight line": 0.09, "neighbours": {"Ru": "2 at 2.17, 2 at 2.58", "Al": "2 at 2.25"}}, {"element": "Al", "off the straight line": 0.26, "neighbours": {"Al": "1 at 2.25, 2 at 2.35, 1 at 2.59, 2 at 2.81", "Ru": "1 at 2.38, 2 at 2.53"}}, {"element": "Al", "off the straight line": 0.48, "neighbours": {"Al": "1 at 2.24, 1 at 2.47, 1 at 2.78", "Ru": "2 at 2.31, 2 at 2.60, 2 at 2.71"}}], "structure": {"elements, in order": "Al76Ru50", "positions": [[-3.087, -9.2283, -14.2429], [-3.1076, -9.2079, -11.5109], [-6.0855, -6.2041, -14.3203], [-6.1856, -6.1307, -17.0499], [-6.0592, -6.2514, -11.4144], [-4.617, -7.6899, -7.1518], [-4.6437, -7.6831, -9.9105], [-12.3228, 0.0187, -11.5403], [-3.0769, -6.1369, -14.265], [-3.1037, -6.1299, -17.0328], [-3.0768, -6.1522, -11.5046], [-1.582, -7.653, -7.1654], [-1.5278, -7.6766, -9.9312], [-9.2586, 0.0575, -11.4782], [1.6072, -7.6426, -7.1773], [1.5072, -7.7161, -9.9069], [-6.0593, 0.0975, -11.4144], [4.6158, -7.7099, -7.1219], [4.589, -7.717, -9.8898], [-3.0768, -0.002, -11.5045], [-9.6121, -3.0771, -14.7736], [-9.2332, -3.077, -17.213], [-8.5667, -3.077, -12.7896], [-7.6956, -4.6187, -7.1454], [-7.7005, -4.6275, -9.9389], [0.0082, -12.3246, -11.5422], [-6.1333, -3.0772, -14.274], [-6.1877, -3.077, -17.0406], [-6.1382, -3.0771, -11.5192], [-4.6233, -4.6101, -7.1485], [-4.6092, -4.5997, -9.904], [-4.6376, -4.608, -4.371], [-3.0863, -3.077, -14.2702], [-3.0932, -3.077, -17.0485], [-3.0658, -3.077, -11.505], [-1.5481, -4.6103, -7.1381], [-1.5368, -4.6162, -9.9082], [-1.5587, -4.6046, -4.3678], [1.5226, -4.5987, -7.1303], [1.5337, -4.635, -9.899], [1.5137, -4.6114, -4.3801], [4.6057, -4.6185, -7.0999], [4.5096, -4.832, -9.7698], [4.585, -4.6389, -4.3679], [-7.6956, -1.5354, -7.1454], [-7.7004, -1.5266, -9.9389], [0.0082, -9.2148, -11.5422], [-4.6234, -1.544, -7.1485], [-4.6092, -1.5544, -9.9041], [-4.6376, -1.5461, -4.3711], [-1.5481, -1.5437, -7.138], [-1.5368, -1.5379, -9.9081], [-1.5586, -1.5494, -4.3678], [1.5226, -1.5554, -7.1303], [1.5337, -1.5191, -9.899], [1.5137, -1.5426, -4.3801], [-7.6909, 1.5531, -7.1312], [-7.7085, 1.5687, -9.8938], [0.0047, -6.1518, -11.5156], [-4.617, 1.5358, -7.1518], [-4.6437, 1.529, -9.9105], [-4.6301, 1.5198, -4.3973], [-1.5821, 1.499, -7.1655], [-1.5278, 1.5225, -9.9313], [-1.566, 1.481, -4.3352], [0.0018, -0.0144, 0.0118], [-0.0157, -0.03, -2.7508], [0.0047, -0.0023, -11.5156], [-7.6977, 4.6157, -7.1347], [-7.7092, 4.6157, -9.9016], [0.0123, -3.077, -11.5027], [-4.6548, 4.6156, -7.1582], [-4.6779, 4.6157, -9.9538], [-4.6626, 4.6157, -4.3481], [-3.1831, -9.0148, -16.9128], [-2.1322, -10.7698, -18.0684], [-10.6698, -1.5781, -12.7757], [-3.1543, -9.1771, -8.7613], [-6.1594, -6.1563, -19.9232], [-6.1607, -6.1578, -8.6548], [-4.616, -7.7018, -12.7739], [-4.6607, -7.6501, -15.7483], [-10.7854, 1.5365, -12.7699], [-3.0843, -6.149, -8.6601], [-1.5399, -7.6835, -12.7678], [-9.2198, 0.0289, -8.628], [1.5333, -7.6904, -12.7802], [-6.1608, 0.0037, -8.6548], [-3.0927, 0.0021, -5.627], [-3.0843, -0.0051, -8.6601], [-1.5507, -10.7697, -12.7413], [-9.2576, -3.077, -8.6158], [-7.5019, -4.9644, -12.7545], [-7.7491, -4.5913, -15.7598], [1.5234, -10.7697, -12.7867], [-6.1794, -3.077, -8.6803], [-4.6079, -4.6205, -12.7554], [-4.6398, -4.604, -15.7938], [-3.0985, -3.077, -5.6234], [-3.0738, -3.077, -8.6495], [-1.5265, -4.6108, -12.7588], [-9.2506, 3.086, -8.6403], [1.5615, -4.6168, -12.7682], [-6.1733, 3.0791, -8.6439], [-2.9772, 3.1167, -5.6327], [-3.1544, 3.023, -8.7613], [-7.5018, -1.1896, -12.7546], [-0.0564, -9.2555, -8.6167], [-4.608, -1.5336, -12.7554], [3.0528, -9.2428, -8.6507], [-1.5265, -1.5433, -12.7588], [-1.5578, -1.5474, -1.4973], [1.5615, -1.5373, -12.7683], [1.5194, -1.5405, -1.5009], [-7.71, 1.585, -12.7589], [-0.0069, -6.1581, -8.6463], [-4.616, 1.5477, -12.7739], [3.032, -6.1967, -8.6053], [-1.5399, 1.5294, -12.7678], [-1.5271, 1.5097, -1.485], [-0.0173, -0.0463, -5.6159], [-0.007, 0.0041, -8.6463], [-0.0235, -3.0771, -5.6283], [0.0054, -3.077, -8.6586], [3.0553, -3.077, -5.6268], [3.0867, -3.077, -8.6738]]}}}}, "for reference, copper's vacancy, calculated alike": {"migration barrier, eV": {"r²SCAN": 0.81, "PBEsol": 0.82, "RPBE": 0.69}, "activation energy, with its formation, eV": {"r²SCAN": 1.96, "PBEsol": 2.07, "RPBE": 1.68}}, "doubts": ["Some of these results are doubtful; see the notes after them."], "notes_on_the_results": {"doubts": ["The potential's search left paths untried or unsettled that might be lower along c.", "Among the single defects, which set the chemical potentials: The search found other magnetic states, lower by up to 0.53 eV in r²SCAN, 0.19 eV in PBEsol and 0.26 eV in RPBE. Their energies are used, but their structures weren't relaxed again. r²SCAN tends to overstate metals' magnetism."]}, "run_times": ["r²SCAN relaxation of the crystal, and its stresses in each functional, in our DFT code (5 atoms): 140 s on 16 vCPUs (AMD EPYC).", "r²SCAN relaxation in our DFT code, 2 runs (125 to 126 atoms): 15 to 78 s each on 16 vCPUs (AMD EPYC).", "r²SCAN single point, with a search for lower electronic states, in our DFT code (125 atoms): 204 s on 16 vCPUs (AMD EPYC).", "PBEsol single point, with a search for lower electronic states, in our DFT code, 7 runs (125 to 126 atoms): 15 to 24 s each on one H200.", "RPBE single point, with a search for lower electronic states, in our DFT code, 8 runs (125 to 126 atoms): 15 to 19 s each on one H200.", "r²SCAN vibrations in our DFT code, 5 runs (125 to 126 atoms): 15 to 367 s each on one H200.", "search for forms and paths on a learned potential (126 atoms): 5,604 s on 16 vCPUs (AMD EPYC).", "r²SCAN single points on proposed structures in our DFT code, 3 runs (126 atoms): 149 to 217 s each on 16 vCPUs (AMD EPYC).", "r²SCAN relaxation in our DFT code, 2 runs (126 atoms): 11 to 13 s each on one H200.", "r²SCAN climbing-image elastic band in our DFT code, 6 runs (126 atoms): 24 to 29 s each on one H200.", "r²SCAN single point, with a search for lower electronic states, in our DFT code, 7 runs (126 atoms): 19 to 28 s each on one H200.", "PBEsol single point, with a search for lower electronic states, in our DFT code (126 atoms): 20 s on one H100."]}